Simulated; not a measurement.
{"title": "Ordered monolayers of R–COOH (R = octyl) on bare Nb(110)", "method": "Plane-wave PAW DFT in VASP 6.6.1, at 0 K with no vibrations. rev-vdW-DF2 relaxed the structures, and r²SCAN+rVV10, optB88-vdW and BEEF-vdW are single points on those. The three vdW-DFs use VASP's recommended PAW datasets at 500 eV, and r²SCAN+rVV10 harder ones at 600 eV. The single points have real-space projectors, a dipole correction and on a metal a finer mesh of k-points than the relaxations. Smearing is Gaussian, of 0.15 eV on a metal and otherwise 0.03, and energies are extrapolated to none. At each density, rigid molecules with extended chains were packed from random starts, the learned potential PET-MAD-S with D3 relaxed and varied the best of those, and DFT relaxed the lowest few. The free molecule is the lowest of up to four conformers, with its chain extended. A second search on the potential began from the lowest arrangements of the heads and their protons that it had found with ethyl tails.", "known_errors": "This kind of calculation missed our marks against measured monolayers, each of which was compared at its measured density, or else at the one with the lowest energy per molecule. For 33 layers the change of work function was off by 0.5 to 0.6 eV (69 to 87%, by the functional), mostly too negative, which is about as poor as guessing one value. Only 8 of those were measured from a clean face, and there rev-vdW-DF2 was off by 0.4 eV (56%). The tilts of 22 were off by 23° (109%), mostly too large. The thicknesses of 13 were off by 18%, and the densities of 18 by 19%, both mostly too small. The energies are unchecked. A second, harder search of 55 random layers found a packing over 0.1 eV lower for 3 of them, by up to 0.3 eV (16%). It moved their changes of work function, which depend strongly on the packing, by about 0.14 eV (12%) on average, and by up to 1.6 eV. Finer k-points moved 16 layers' energies by at most 0.02 eV (0.3% on average). The layer is a perfect crystal with at most three molecules in its cell, on a flat face. So small a cell can space the heads unevenly, which overstates a layer's crowding. A real layer has disordered chains, domains and pinholes, and may rebuild the face, as thiolates do on Cu, Ag and Au by binding adatoms. The search started from the stated form of the head, with acidic protons free to move, so another form may be lower. No barrier to forming the layer, or to its falling apart, was calculated. The energies leave out the entropy that a gas loses on binding, and any solvent, so they don't by themselves say which density forms. ", "face": {"name": "bare Nb(110)", "made": "The slab was cut from the bulk crystal, with 4 atomic layers. The lowest 2 are held at the bulk's places. It keeps the lattice constants of r²SCAN+rVV10, and was relaxed again in each layer's own cell."}, "molecule": {"formula": "C₉H₁₈O₂", "smiles": "OC(=O)CCCCCCCC", "R": "octyl"}, "equation": "R–COOH → RCOO* + ½ H₂", "notation": "* marks what is on the face, and a negative energy is downhill from the clean face and the gas. A tilt is from the face's normal, and the thickness runs from the clean face's highest atom to each molecule's highest, both other than H, and is averaged over the cell's molecules. The change of work function is that of the vacuum level over the face, against that under the slab.", "layers": [{"molecules_per_nm²": 5.21, "area_per_molecule_Å²": 19.2, "molecules_in_the_cell": 2, "k_points": "5×9", "energy_of_the_equation_per_molecule_eV": {"rev-vdW-DF2": -3.58, "r²SCAN+rVV10": -3.85, "optB88-vdW": -3.87, "BEEF-vdW": -2.96}, "energy_per_area_in_rev-vdW-DF2_eV_per_nm²": -18.7, "change_of_work_function_eV": {"rev-vdW-DF2": -1.18, "r²SCAN+rVV10": -1.29, "optB88-vdW": -1.1, "BEEF-vdW": -1.01}, "work_function_of_the_clean_slab_eV": {"rev-vdW-DF2": 4.69, "r²SCAN+rVV10": 4.67, "optB88-vdW": 4.7, "BEEF-vdW": 4.68}, "tilt_of_each_tail_degrees": [8, 6], "thickness_Å": 12.1, "gauche_bonds_within_the_cell's_tails": 0, "each_molecule's_bonds_to_the_face_Å": ["O–Nb 2.12, O–Nb 2.18, O–Nb 2.19, O–Nb 2.24, O–Nb 2.25, C–Nb 2.37, C–Nb 2.39, C–Nb 2.65, O–Nb 2.67", "O–Nb 2.12, O–Nb 2.16, O–Nb 2.22, O–Nb 2.26, C–Nb 2.32, C–Nb 2.42, O–Nb 2.47, C–Nb 2.81"], "packings_relaxed_with_the_potential": 236, "DFT's_other_packings_above_it_eV_per_molecule": [0.03, 0.15, 0.19], "notes_on_the_results": {"doubts": ["A carboxylate has bent over, and binds through its carbon too, with two single C–O bonds. Its dipole is unlike the upright form's."]}}, {"molecules_per_nm²": 4.34, "area_per_molecule_Å²": 23.0, "molecules_in_the_cell": 1, "k_points": "8×10", "energy_of_the_equation_per_molecule_eV": {"rev-vdW-DF2": -3.75, "r²SCAN+rVV10": -4.04, "optB88-vdW": -4.04, "BEEF-vdW": -3.12}, "energy_per_area_in_rev-vdW-DF2_eV_per_nm²": -16.3, "change_of_work_function_eV": {"rev-vdW-DF2": -1.23, "r²SCAN+rVV10": -1.37, "optB88-vdW": -1.16, "BEEF-vdW": -1.09}, "work_function_of_the_clean_slab_eV": {"rev-vdW-DF2": 4.68, "r²SCAN+rVV10": 4.68, "optB88-vdW": 4.71, "BEEF-vdW": 4.68}, "tilt_of_each_tail_degrees": [39], "thickness_Å": 9.9, "gauche_bonds_within_the_cell's_tails": 0, "each_molecule's_bonds_to_the_face_Å": ["O–Nb 2.13, O–Nb 2.16, O–Nb 2.20, O–Nb 2.24, O–Nb 2.32, C–Nb 2.38, C–Nb 2.43, C–Nb 2.70, O–Nb 2.78"], "packings_relaxed_with_the_potential": 214, "DFT's_other_packings_above_it_eV_per_molecule": [0.13, 0.34], "notes_on_the_results": {"doubts": ["A carboxylate has bent over, and binds through its carbon too, with two single C–O bonds. Its dipole is unlike the upright form's."]}}, {"molecules_per_nm²": 3.72, "area_per_molecule_Å²": 26.9, "molecules_in_the_cell": 2, "k_points": "4×8", "energy_of_the_equation_per_molecule_eV": {"rev-vdW-DF2": -3.85, "r²SCAN+rVV10": -4.14, "optB88-vdW": -4.13, "BEEF-vdW": -3.19}, "energy_per_area_in_rev-vdW-DF2_eV_per_nm²": -14.3, "change_of_work_function_eV": {"rev-vdW-DF2": -1.02, "r²SCAN+rVV10": -1.17, "optB88-vdW": -0.97, "BEEF-vdW": -0.89}, "work_function_of_the_clean_slab_eV": {"rev-vdW-DF2": 4.68, "r²SCAN+rVV10": 4.67, "optB88-vdW": 4.7, "BEEF-vdW": 4.67}, "tilt_of_each_tail_degrees": [48, 51], "thickness_Å": 8.7, "gauche_bonds_within_the_cell's_tails": 0, "each_molecule's_bonds_to_the_face_Å": ["O–Nb 2.14, O–Nb 2.15, O–Nb 2.19, O–Nb 2.24, C–Nb 2.37, O–Nb 2.38, C–Nb 2.44, C–Nb 2.74", "O–Nb 2.11, O–Nb 2.20, O–Nb 2.23, O–Nb 2.25, O–Nb 2.29, C–Nb 2.35, C–Nb 2.39, C–Nb 2.72"], "packings_relaxed_with_the_potential": 237, "DFT's_other_packings_above_it_eV_per_molecule": [0.01, 0.17, 0.34], "notes_on_the_results": {"doubts": ["A carboxylate has bent over, and binds through its carbon too, with two single C–O bonds. Its dipole is unlike the upright form's."]}}], "between_the_densities": {"molecules_per_nm²_with_the_lowest_energy_per_molecule": {"rev-vdW-DF2": 3.72, "r²SCAN+rVV10": 3.72, "optB88-vdW": 3.72, "BEEF-vdW": 3.72}, "one_density_is_within_0.05_eV_of_the_lowest_in_every_method": true, "energy_of_each_added_molecule_eV": {"from 3.72 to 4.34 per nm²": {"rev-vdW-DF2": -3.2, "r²SCAN+rVV10": -3.5, "optB88-vdW": -3.5, "BEEF-vdW": -2.7}, "from 4.34 to 5.21 per nm²": {"rev-vdW-DF2": -2.7, "r²SCAN+rVV10": -2.9, "optB88-vdW": -3.0, "BEEF-vdW": -2.2}}, "note": "An added molecule's energy is a small difference between two layers, which magnifies their errors several times."}, "structure_of_one_layer": {"molecules_per_nm²": 4.34, "cell_Å": [[0.951, 5.379, 0.0], [-3.804, 2.69, 0.0], [0.0, 0.0, 36.0]], "atoms_Å": ["Nb -2.85 4.03 1.00 held", "Nb -1.90 5.38 3.33 held", "Nb -1.91 1.32 5.66", "Nb -1.00 2.68 7.97", "Nb 0.00 4.03 1.00 held", "Nb 0.00 0.00 3.33 held", "Nb -2.87 4.03 5.66", "Nb -2.01 5.31 8.03", "Nb -1.90 1.34 1.00 held", "Nb -0.95 2.69 3.33 held", "Nb -0.02 4.01 5.64", "Nb -0.06 -0.07 7.91", "O 2.33 6.33 9.40", "C 1.25 7.22 9.78", "O 0.04 6.54 9.46", "C 1.25 7.63 11.23", "C 2.42 8.50 11.70", "C 2.21 8.93 13.15", "C 3.33 9.79 13.74", "C 3.06 10.21 15.18", "C 4.17 11.06 15.80", "C 3.89 11.48 17.24", "C 5.00 12.33 17.84", "H 0.30 8.18 11.38", "H 1.20 6.71 11.85", "H 3.38 7.96 11.59", "H 2.50 9.40 11.05", "H 2.09 8.02 13.78", "H 1.25 9.48 13.23", "H 3.47 10.69 13.11", "H 4.29 9.24 13.68", "H 2.10 10.76 15.23", "H 2.91 9.30 15.80", "H 5.13 10.51 15.75", "H 4.32 11.97 15.18", "H 2.93 12.03 17.28", "H 3.74 10.57 17.86", "H 5.16 13.25 17.25", "H 5.96 11.78 17.86", "H 4.77 12.64 18.88"]}, "run_times": ["rev-vdW-DF2 relaxation of a molecule in VASP, with the learned potential PET-MAD-S choosing the steps, 2 runs (29 atoms): 282 to 550 s each on 32 vCPUs (AMD EPYC, Intel Xeon).", "single points of a molecule in VASP, in rev-vdW-DF2, optB88-vdW, BEEF-vdW (29 atoms): 417 s on 32 vCPUs (AMD EPYC).", "single points of a molecule in VASP, in r²SCAN+rVV10 (29 atoms): 352 s on 32 vCPUs (AMD EPYC).", "rev-vdW-DF2 relaxation of a molecule in VASP, with the learned potential PET-MAD-S choosing the steps (2 atoms): 160 s on 8 vCPUs (AMD EPYC).", "single points of a molecule in VASP, in rev-vdW-DF2, optB88-vdW, BEEF-vdW (2 atoms): 206 s on 8 vCPUs (AMD EPYC).", "single points of a molecule in VASP, in r²SCAN+rVV10 (2 atoms): 183 s on 8 vCPUs (AMD EPYC).", "search over packings with the learned potential PET-MAD-S and D3, 12 runs (40 to 84 atoms): 236 to 659 s each on 32 vCPUs (AMD EPYC, Intel Xeon).", "rev-vdW-DF2 relaxation in VASP, with the learned potential PET-MAD-S choosing the steps, 9 runs (76 to 84 atoms): 1,464 to 3,024 s each on 32 vCPUs (AMD EPYC, Intel Xeon).", "rev-vdW-DF2 relaxation in VASP, with the learned potential PET-MAD-S choosing the steps, 10 runs (12 to 40 atoms): 809 to 2,232 s each on 16 vCPUs (AMD EPYC, Intel Xeon).", "single points in VASP, in rev-vdW-DF2, optB88-vdW, BEEF-vdW, 3 runs (76 to 84 atoms): 2,696 to 4,033 s each on 32 vCPUs (AMD EPYC).", "single points in VASP, in r²SCAN+rVV10, 6 runs (12 to 84 atoms): 1,937 to 4,125 s each on 32 vCPUs (AMD EPYC, Intel Xeon).", "single points in VASP, in rev-vdW-DF2, with spin, 2 runs (76 to 84 atoms): 1,594 to 1,727 s each on 32 vCPUs (AMD EPYC, Intel Xeon).", "single points in VASP, in rev-vdW-DF2, optB88-vdW, BEEF-vdW, 5 runs (12 to 40 atoms): 1,882 to 5,253 s each on 16 vCPUs (AMD EPYC).", "search over packings with the learned potential PET-MAD-S and D3, 6 runs (22 to 40 atoms): 132 to 363 s each on 16 vCPUs (AMD EPYC, Intel Xeon).", "single points in VASP, in rev-vdW-DF2, with spin (40 atoms): 704 s on 16 vCPUs (Intel Xeon)."]}